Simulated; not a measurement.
{"property": "the binding of an adsorbed atom to a step, and its effect on the step's energy", "crystal": "fcc Cu", "terrace": "(100)", "step": "the step along [011]", "guest": "H", "series": ["Adsorbed atoms at the step along [011] on Cu(100), by the guest", "H adsorbed at steps, by the surface and its step"], "method": "Plane-wave PAW DFT in VASP 6.6.1, in r²SCAN+rVV10, PBEsol and RPBE, with the datasets H and Cu (made for PBE), a cutoff of 400 eV and 0.3 eV of first-order Methfessel–Paxton smearing, from which the energies are extrapolated to none. In rVV10, b is 11.95. PBEsol relaxed the atoms, keeping their symmetry, until no force passed 0.019 eV/Å, with rough real-space projectors and 12 k-points in the whole zone. Each method's energy is a single point on that structure, stretched to the method's own bulk lattice, on 39 k-points in PBEsol and as dense a mesh in the others. The runs have no spin. There is no spin–orbit, zero-point or thermal term. No reconstruction was tried, though some real faces and edges have one. The slab is a (9 -1 1) vicinal face of 81 atoms, about 6 layers thick with its lowest 39 atoms held, whose terraces are 11.4 Å wide. It has one guest in each 7.6 Å along the steps. The k-mesh is about 1.4 times as dense each way as our usual one. All sites share that cell and k-mesh, and the single points have a dipole correction.", "definitions": "The guest was relaxed from 3 hollow, bridge and top sites in the terrace's middle, and from 6 at the step: the hollows beside its edge or its foot, which is the lower terrace's first bare row, and the edge's bridges and tops. Of those starts, 1 was stopped after at most 15 steps, while still moving and over 0.5 eV above the lowest at the same place. Starts that ended alike are listed once, and one that slid to a repeat of a terrace's site nearer to a step is left out, though it can lie lower. Up to three sites at each place, within 0.15 eV of its lowest, then had each method's single point. No vibrations were calculated, so some sites may be saddles. Sites under the surface, at kinks or in place of a host's atom weren't tried, and may lie lower. The binding is the lowest energy in the terrace's middle less the lowest at the step, so a positive one means that the guest gathers at steps. The ratio of occupancies is the Boltzmann factor of that alone, for dilute guests in equilibrium. The change in the step's energy is for moving one guest from the terraces to each 7.6 Å of step. Distances are PBEsol's, with the edge and the terrace's plane taken at the unrelaxed sites, and neighbours' coordinates are along the step, across it towards the lower terrace, and up from the terrace. A change in the work function is from the clean slab's, is converged only to about 0.04 eV, and is left out where a run's density hadn't settled enough for that.", "known_errors": "This method missed our check against 30 observations of whether a guest gathers at steps, which asked it to beat always guessing steps. The sign of r²SCAN+rVV10's binding was right in 27 of the 29 that it was run on, and PBEsol's and RPBE's in 28 of 30, exactly as many as by that guess. Every wrong sign was that of a binding within about 0.06 eV of zero, and r²SCAN+rVV10's for Fe in Pt compared unlike magnetic states. The test is weak: only two of the observed guests stay on terraces, several were seen as rows and not as single atoms, and it doesn't test the binding's size. Those counts are for our usual k-mesh. On a denser one, r²SCAN+rVV10's binding of S on Cu(100) goes from just under zero to 0.02 eV, which makes that sign wrong too. The cell's size is the largest numerical error that we found. In PBEsol tests of guests on Cu, Mo and Ru, terraces about 1.5 times as wide moved the binding by 0.01 to 0.12 eV, which is 5 to 40% of those over 0.1 eV. From five to seven layers, that of Cu in Mo ranged from 0.30 to 0.35 eV. From five to eight, that of In in Cu fell from 0.13 to 0.09 eV, though on a denser k-mesh only from 0.11 to 0.10. Denser meshes moved four guests' bindings by at most 0.02 eV (17%), but that of S on a thinner slab of Cu(100) from 0.03 to 0.06 eV. For 40 guests on Cu and Ag that we chose for their sensitivity to the mesh, one 1.4 times as dense each way as our usual one moved the bindings by a median of 0.03 eV and by at most 0.05 eV, and those over 0.1 eV by 4 to 30%. On Al, a mesh 1.7 times as dense each way as our usual one moved them by up to 0.05 eV, which took that of Ag from 0.25 to 0.20 eV (20%). Relaxing in each method moved those of In and O on Cu, which have no spin, by under 0.01 eV (5%). In r²SCAN+rVV10 it lowered that of Mo in Cu, whose moment differs between methods, by 0.03 eV (19%). Randomly moved starts found no lower site in four cases.", "binding_to_the_step_eV": {"r²SCAN+rVV10": 0.09, "PBEsol": 0.06, "RPBE": 0.1}, "agreement": "The methods agree on its sign, and their range is 52% of their mean.", "lowest_at_the_step": {"r²SCAN+rVV10": "site 4", "PBEsol": "site 4", "RPBE": "site 4"}, "check_of_the_k_mesh": "On the relaxations' mesh, which is about 2.1 times as coarse each way, PBEsol's binding changes by +16 meV (27%), and its energies relative to the terrace by up to 16 meV.", "log10_of_the_ratio_of_the_best_step_site's_occupancy_to_the_best_terrace_site's": {"25 °C": {"r²SCAN+rVV10": 1.5, "PBEsol": 1.0, "RPBE": 1.7}, "200 °C": {"r²SCAN+rVV10": 1.0, "PBEsol": 0.6, "RPBE": 1.1}, "400 °C": {"r²SCAN+rVV10": 0.7, "PBEsol": 0.4, "RPBE": 0.8}}, "change_in_the_step's_energy_at_this_coverage_meV_per_ang": {"r²SCAN+rVV10": -12, "PBEsol": -8, "RPBE": -13}, "clean_step_energy_from_thicker_slabs_meV_per_ang": {"r²SCAN+rVV10": 71, "PBEsol": 65, "RPBE": 46}, "sites": [{"site": 1, "place": "on the terrace", "nearest_atoms": "4 Cu of the terrace at 1.85 Å", "above_the_terrace's_plane_ang": 0.53, "energy_relative_to_the_lowest_on_the_terrace_eV": {"r²SCAN+rVV10": 0.0, "PBEsol": 0.0, "RPBE": 0.0}, "neighbours_from_the_guest_ang": ["Cu 1.26 -1.25 -0.53", "Cu -1.26 -1.25 -0.53", "Cu 1.25 1.24 -0.56", "Cu -1.25 1.24 -0.56", "Cu 0.00 -0.01 -2.36"]}, {"site": 2, "place": "on the terrace", "nearest_atoms": "2 Cu of the terrace at 1.63 Å", "above_the_terrace's_plane_ang": 1.08, "energy_above_this_place's_lowest_in_the_relaxations_eV": {"PBEsol": 0.17}}, {"site": 3, "place": "on the terrace", "nearest_atoms": "1 Cu of the terrace at 1.51 Å", "above_the_terrace's_plane_ang": 1.5, "energy_above_this_place's_lowest_in_the_relaxations_eV": {"PBEsol": 0.7}}, {"site": 4, "place": "at the step", "nearest_atoms": "2 Cu of the edge at 1.70 Å and 1 Cu of the foot at 1.78 Å", "beyond_the_edge_ang": 1.06, "above_the_edge_ang": 0.12, "energy_relative_to_the_lowest_on_the_terrace_eV": {"r²SCAN+rVV10": -0.09, "PBEsol": -0.06, "RPBE": -0.1}, "neighbours_from_the_guest_ang": ["Cu -1.27 -1.13 -0.19", "Cu 1.27 -1.13 -0.19", "Cu 0.00 0.29 -1.76", "Cu 0.00 -2.36 -1.93", "Cu -2.54 0.24 -1.84", "Cu 2.54 0.24 -1.84"]}, {"site": 5, "place": "at the step", "nearest_atoms": "2 Cu of the edge at 1.85 Å and 2 Cu of the terrace at 1.86 Å", "beyond_the_edge_ang": -1.3, "above_the_edge_ang": 0.54, "energy_relative_to_the_lowest_on_the_terrace_eV": {"r²SCAN+rVV10": 0.05, "PBEsol": 0.05, "RPBE": 0.05}}, {"site": 6, "place": "at the step", "nearest_atoms": "1 Cu of the edge at 1.70 Å and 2 Cu of the foot at 1.76 Å", "beyond_the_edge_ang": 1.58, "above_the_edge_ang": -0.47, "energy_relative_to_the_lowest_on_the_terrace_eV": {"r²SCAN+rVV10": 0.08, "PBEsol": 0.08, "RPBE": 0.06}, "change_in_the_work_function_eV": {"PBEsol": 0.0}}, {"site": 7, "place": "at the step", "nearest_atoms": "2 Cu of the terrace at 1.80 Å and 2 Cu of the foot at 1.90 Å", "beyond_the_edge_ang": 2.65, "above_the_edge_ang": -1.21, "energy_above_this_place's_lowest_in_the_relaxations_eV": {"PBEsol": 0.15}}], "clean_slab_in_PBEsol": {"work_function_eV": 4.59, "atom_of_the_terrace": {"neighbours_within_3.0_ang": 8, "filled_d_states'_centre_relative_to_the_Fermi_level_eV": -2.44}, "atom_of_the_foot": {"neighbours_within_3.0_ang": 10, "filled_d_states'_centre_relative_to_the_Fermi_level_eV": -2.66}, "atom_of_the_edge": {"neighbours_within_3.0_ang": 7, "filled_d_states'_centre_relative_to_the_Fermi_level_eV": -2.41}}, "bulk_lattices_ang": {"r²SCAN+rVV10": {"a": 3.571}, "PBEsol": {"a": 3.57}, "RPBE": {"a": 3.677}}, "run_times": ["r²SCAN+rVV10 fit of a bulk lattice, in VASP (1 atoms): 269 s on 16 vCPUs (AMD EPYC).", "PBEsol fit of a bulk lattice, in VASP (1 atoms): 50 s on 16 vCPUs (AMD EPYC).", "RPBE fit of a bulk lattice, in VASP (1 atoms): 55 s on 16 vCPUs (AMD EPYC).", "PBEsol relaxation of a slab, in VASP (27 atoms): 529 s on 16 vCPUs (AMD EPYC).", "PBEsol relaxation of a slab, in VASP, 8 runs (82 atoms): 1,025 to 3,798 s each on 32 vCPUs (AMD EPYC, Intel Xeon).", "PBEsol relaxation of a slab, in VASP, which ended unfinished, 2 runs (82 atoms): 1,893 to 3,583 s each on 32 vCPUs (AMD EPYC, Intel Xeon).", "PBEsol single point of a slab, in VASP, 6 runs (81 to 82 atoms): 964 to 2,056 s each on 32 vCPUs (AMD EPYC, Intel Xeon).", "r²SCAN+rVV10 single point of a slab, in VASP, 4 runs (82 atoms): 1,698 to 3,110 s each on 32 vCPUs (AMD EPYC, Intel Xeon).", "RPBE single point of a slab, in VASP, 4 runs (82 atoms): 1,066 to 2,770 s each on 32 vCPUs (AMD EPYC, Intel Xeon)."]}